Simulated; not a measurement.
{"formula": "Pt5Ge", "space_group": "C2/m", "property": "Bader charges", "method": {"name": "r²SCAN, with Bader's analysis of the density", "program": "our DFT code", "known_error": "In our tests on over 100 crystals, our DFT code's and VASP's mean charges of an element differed by 0.01 e in the median, and by about 0.3 e at most, in perchlorates, where our DFT code's match a calculation with all the electrons."}, "notes": ["Sites are numbered by element in the order of the structure's list, and are given only where an element's atoms differ by 0.05 e or more.", "A Bader charge is not an oxidation state: in a salt it's usually smaller, and in an alloy it also counts how the atoms share the space.", "Our own script averages the atoms' charges, and gives any maximum of the density on a bond between two like atoms of a non-metal or metalloid to those atoms.", "Electrons between the atoms, as in an electride, count as an atom's unless the density has a maximum there.", "The values leave out spin–orbit coupling."], "caution": "The crystal's structure or ground state is in some doubt; see the notes after the results.", "values": {"mean_charges_e": {"Pt": -0.16, "Ge": 0.82}, "charges_of_unlike_sites_e": {"Pt1": -0.11, "Pt2": -0.12, "Pt3": -0.24}, "mean_basin_volumes_Å3": {"Pt": 16.0, "Ge": 11.8}}, "structure": {"cell": {"a": 8.567, "b": 3.906, "c": 5.602, "beta": 100.91}, "sites": [["Pt", "2a", 0, 0, 0], ["Pt", "4i", 0.3246, 0, 0.1565], ["Pt", "4i", 0.3503, 0, 0.6522], ["Ge", "2c", 0, 0, 0.5]], "relaxed_in": "r²SCAN", "starting_structure": "a guess, made by putting other elements into a known structure and scaling its cell"}, "ground_state": {"method": "r²SCAN", "program": "our DFT code", "energy_above_hull_meV_per_atom": 102, "magnetic_order": "none"}, "notes_on_the_results": {"notes": ["The remaining notes are on the crystal's structure and ground state.", "Started from a learned potential's guess instead, DFT relaxes the crystal into another form, with space group C2/m and 15.36 Å³ per atom, which is 23 meV per atom lower.", "Another structure of this formula, one built by analogy with a form of Pd₅Ge, in space group C2/m too but with its atoms arranged differently, lies 86 meV per atom below the crystal."]}, "run_times": {"this_property": ["Our DFT code, r²SCAN single point with Bader charges (6 atoms, 972 k-points): 31 s on 4 vCPUs (AMD EPYC)."]}}